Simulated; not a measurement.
{"series": "Adsorption of single atoms on W(110), with half a layer of O in threefold hollows (2×1)", "what_changes": "the element", "about": "These values are gathered from the members' own records, and the series may have further members that aren't given here. A pair of members is compared in the methods that have both. The methods disagree on it if two put it in opposite orders, each by more than any stated margin, and it's otherwise too close to tell if one is within that margin. Signs are counted likewise. A percentage is null where the mean size is within the margin. Agreement between methods doesn't show that they're right.", "quantities": [{"quantity": "adsorption energy, in eV", "methods_and_checks": ["Plane-wave PAW DFT, with one adsorbate in a periodic slab's cell. A learned potential proposed the poses, r²SCAN+rVV10 relaxed the best, and the other functionals took its lowest structure, which they relaxed again on metals and left as it was elsewhere, so another form may be lower in them. Each value is for the lowest structure found in which the adsorbate stays whole, counted from the clean slab and the free adsorbate, and is negative for binding. A member that reacted in every start, or in effect in its lowest structure, is missing. Reactions weren't searched for and no barrier was calculated, so a member with no remark on a lower product may be only metastable too. Members can also differ in their cell, as each one's coverage shows, and unlike surfaces in their slab's thickness and in how fully they're ended."], "members": [{"member": "H", "note": "0.9 per nm²; H bonded to the surface's W at 1.86 Å; its class is unchecked against measurements", "r²SCAN+rVV10": -2.88, "rev-vdW-DF2": -2.88, "vdW-DF2": -2.64, "RPBE": -2.63}, {"member": "N", "note": "0.9 per nm²; N bonded to the surface's W at 1.95 Å, with 2 W–O bonds of the slab opened; its class is unchecked against measurements", "r²SCAN+rVV10": -6.21, "rev-vdW-DF2": -6.43, "vdW-DF2": -5.91, "RPBE": -5.96}, {"member": "O", "note": "0.9 per nm²; O bonded to the surface's W at 2.04 Å, with 2 W–O bonds of the slab opened; its class is unchecked against measurements", "r²SCAN+rVV10": -6.87, "rev-vdW-DF2": -6.96, "vdW-DF2": -6.35, "RPBE": -6.3}, {"member": "F", "note": "0.9 per nm²; F bonded to the surface's W at 2.08 Å; its class is unchecked against measurements", "r²SCAN+rVV10": -4.88, "rev-vdW-DF2": -4.92, "vdW-DF2": -4.6, "RPBE": -4.39}, {"member": "Cl", "note": "0.9 per nm²; Cl bonded to the surface's W at 2.47 Å; its class is unchecked against measurements", "r²SCAN+rVV10": -3.96, "rev-vdW-DF2": -3.81, "vdW-DF2": -3.2, "RPBE": -3.21}], "agreement": {"margin": 0.05, "all methods": {"on_each_member's_sign": {"agree": 5, "disagree": 0}, "on_each_pair's_order": {"agree": 10, "disagree": 0}}, "rev-vdW-DF2 against r²SCAN+rVV10": {"on_each_member's_sign": {"agree": 5, "disagree": 0}, "on_each_pair's_order": {"agree": 10, "disagree": 0}, "mean_difference": -0.04, "mean_absolute_difference_as_percent_of_the_mean_size": 2.0, "mean_absolute_difference_in_changes_between_members_as_percent_of_their_mean_size": 8.1}, "vdW-DF2 against r²SCAN+rVV10": {"on_each_member's_sign": {"agree": 5, "disagree": 0}, "on_each_pair's_order": {"agree": 10, "disagree": 0}, "mean_difference": 0.42, "mean_absolute_difference_as_percent_of_the_mean_size": 8.5, "mean_absolute_difference_in_changes_between_members_as_percent_of_their_mean_size": 12.5}, "RPBE against r²SCAN+rVV10": {"on_each_member's_sign": {"agree": 5, "disagree": 0}, "on_each_pair's_order": {"agree": 10, "disagree": 0}, "mean_difference": 0.462, "mean_absolute_difference_as_percent_of_the_mean_size": 9.3, "mean_absolute_difference_in_changes_between_members_as_percent_of_their_mean_size": 12.9}}}]}